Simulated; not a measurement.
{"series": "Interstitials at the coherent twin boundary on (1 1 1) in zinc-blende CdTe", "what_changes": "the guest", "about": "These values are gathered from the members' own records, and the series may have further members that aren't given here. A pair of members is compared in the methods that have both. The methods disagree on it if two put it in opposite orders, each by more than any stated margin, and it's otherwise too close to tell if one is within that margin. Signs are counted likewise. A percentage is null where the mean size is within the margin. Agreement between methods doesn't show that they're right.", "quantities": [{"quantity": "the segregation energy on the lowest site found in the fault's own layers, in eV", "methods_and_checks": [{"for": ["interstitial H, at a charge of +1", "interstitial Li, at a charge of +1", "interstitial Na, at a charge of +1", "interstitial Cu, at a charge of +1"], "about": "Each energy is against a site far from the fault, and is negative where the fault binds the guest. The fault is polar: in r²SCAN an electron's potential energy steps by +0.008 eV across it, as the height rises towards the cation face. So a positive guest lies 0.008 eV higher anywhere below the fault, until free carriers screen the step. Its energies are shifted to count from the crystal on the other side, with the repeated cell's own field taken out. Every method takes r²SCAN's step, so they agree more than they otherwise would. r²SCAN relaxed a member in the DFT code, with plane waves and PAW, and any other functional is a single point on that structure, scaled to its own volume but for HSE06 and TASK. No segregation energy has been checked against a measurement."}, {"for": ["interstitial He, neutral"], "about": "Each energy is against a site far from the fault, and is negative where the fault binds the guest. r²SCAN relaxed a member in the DFT code, with plane waves and PAW, and any other functional is a single point on that structure, scaled to its own volume but for HSE06 and TASK. No segregation energy has been checked against a measurement."}], "members": [{"member": "interstitial H, at a charge of +1", "r2SCAN": -0.008, "HSE06": -0.006, "PBEsol": -0.011}, {"member": "interstitial He, neutral", "r2SCAN": -0.075, "HSE06": -0.079, "PBEsol": -0.081}, {"member": "interstitial Li, at a charge of +1", "r2SCAN": 0.131, "HSE06": 0.148, "PBEsol": 0.09}, {"member": "interstitial Na, at a charge of +1", "r2SCAN": -0.155, "HSE06": -0.156, "PBEsol": -0.152}, {"member": "interstitial Cu, at a charge of +1", "r2SCAN": -0.034, "HSE06": -0.013, "PBEsol": -0.048}], "agreement": {"margin": 0.01, "all methods": {"on_each_member's_sign": {"agree": 4, "disagree": 0, "too_close_to_tell": 1}, "on_each_pair's_order": {"agree": 9, "disagree": 0, "too_close_to_tell": 1}}, "HSE06 against r2SCAN": {"on_each_member's_sign": {"agree": 4, "disagree": 0, "too_close_to_tell": 1}, "on_each_pair's_order": {"agree": 9, "disagree": 0, "too_close_to_tell": 1}, "mean_difference": 0.007, "mean_absolute_difference_as_percent_of_the_mean_size": 11.2, "mean_absolute_difference_in_changes_between_members_as_percent_of_their_mean_size": 10.6}, "PBEsol against r2SCAN": {"on_each_member's_sign": {"agree": 4, "disagree": 0, "too_close_to_tell": 1}, "on_each_pair's_order": {"agree": 10, "disagree": 0}, "mean_difference": -0.0122, "mean_absolute_difference_as_percent_of_the_mean_size": 16.6, "mean_absolute_difference_in_changes_between_members_as_percent_of_their_mean_size": 15.5}}}]}